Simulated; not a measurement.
{"series": "Thermal ALD from MoO2Br2 and HCOOH", "what_changes": "the film or its face", "about": "These values are gathered from the members' own records, and the series may have further members that aren't given here. A pair of members is compared in the methods that have both. The methods disagree on it if two put it in opposite orders, each by more than any stated margin, and it's otherwise too close to tell if one is within that margin. Signs are counted likewise. A percentage is null where the mean size is within the margin. Agreement between methods doesn't show that they're right.", "quantities": [{"quantity": "the width of the film's window of self-limited growth up to 400 °C, in K (25 for each temperature in it)", "methods_and_checks": ["Our own mean-field simulations of thermal ALD on one face of the film, every 25 °C from 50 to 650 °C, with rate constants from plane-wave DFT: rev-vdW-DF2's structures and vibrations, and each functional's single points. Doses are 10 Pa of the precursor for 2 s and 100 Pa of each co-reactant for 10 s. optB88-vdW is close kin to rev-vdW-DF2, and RPBE has no dispersion, which can give a molecule a false barrier to landing. The model has only the film's own surface and buries free carbon only where a quantity says so, so it can miss the decomposition that ends a real window. It assumes that by-products never return, so that an uphill cycle can run, that a dose of Si or B limits itself, and that just one layer of a compound film can react in a cycle, and mixes freely. It also assumes that H and a co-reactant's own species don't crowd the precursor's, though in DFT's layers they do. Many windows rest on that, so a note gives rev-vdW-DF2's value with shared crowding where it differs. Each cycle has its own list of steps, whose choice can change a carbon-bearing precursor's growth hundreds of times, and decide whether there is any. A full layer can jam, since a step's products need their whole size in it, which can give a false lack of growth. Growth can be very sensitive to those sizes: making one residue 7% smaller cut one cycle's a hundredfold, and giving fragments that differ only in H their own sizes, in place of one, moved some onsets by over 200 K, in several functionals alike. Growth counts as the film's where it's near its composition, the precursor doesn't go on depositing with its residues, and no one foreign solid stays favoured, with over one atom a nm² of its foreign elements on the face, through all the doses (in unlimited growth, the precursor's) of the last cycle, or of most of the last ones where they swing. One usually is after some dose, so a real film may be impure. Growth doesn't count as self-limited where a longer dose of the precursor, or of a co-reactant with Al or Zn, was found to raise the deposit steeply, to several layers. All four functionals put every checked deposition from a halide, a carbonyl or RuO4 too far uphill, by about half of its enthalpy's mean size, so a lack of growth, or etching, may be false even where they agree. This model missed our pass mark against published processes (70% of each outcome right, and temperatures within 50 K, better than guessing their median and 75% in order). So did an earlier version, whose cases guided its changes. It ran at its own doses, on flat faces, and is fitted to no case, but wasn't built blind to any. Growth counted, self-limited or not, at any temperature that the paper tried, unless one foreign solid stayed favoured. The figures are rev-vdW-DF2's. Its new cases are too few for a pass. Of 6 processes that grew the metal, it grew it in 3, but all of those are just old cases with one more dose. In 6 that grew an oxide or a nitride, it grew no metal, but nothing else either. For 7 precursors, its temperatures of decomposition were a mean 219 K from the published ones (42% of the absolute temperature; +162 K with its sign), or 120 K (23%; +40 K) if their carbon can become graphite, against 85 K for guessing their median. Many of the published ones are only upper bounds, and one is disputed. On the old cases, which are no test of the changes, it grew the metal in 19 of the 24 that did (RPBE in 4, and rev-vdW-DF2 in 2 if every adsorbate crowds every other), and wrongly in 3 of the 11 that didn't. It was off by 78 K (16%; +58 K) in 18 lowest reported temperatures of growth, against 47 K for guessing, and by 267 K (50%; +255 K) in 8 of decomposition, or 126 K (24%; +37 K) with graphite, against 86 K. Temperatures outside 50 to 650 °C count as those ends, and without graphite 9 of the 15 precursors didn't decompose below 650 °C. Most of the processes that grew the metal burn the ligands of Ru, Rh or Ir, and none confirms the model's growth from a chloride, or of a silicide or an aluminide. The model also missed our pass mark on published processes for Co, Cu, Ni, Pt, W and four nitrides, with no silicide or aluminide among them. They were listed beforehand, but the model was then changed after runs on closely related cycles, and a few weren't calculated. In rev-vdW-DF2 it grew the metal in 13 of 15 that did (7 if every adsorbate crowds every other, and 4 in RPBE), though two of those were only a Cu precursor's own decomposition. The count stayed at 13 until more of nitrogen's steps were added, which made it 14, but that came after these results had been seen, so the gain is no test. It grew the metal in just 2 of 12 more that had been set aside as poorer tests. It grew a conducting nitride in 2 of 10 that did, and only from 450 °C. Of 28 that gave an oxide, another nitride or nothing, it wrongly grew the conductor in 11 (4 with that crowding), and nothing in 14. With O₂ or O₃ as the only co-reactant, all 12 processes of Co, Cu, Ni and W really gave oxides, but it gave the metal in 7. It was off by a mean 122 K (23% of the absolute temperature; +89 K with its sign) in 11 lowest reported temperatures of growth, most of all on the nitrides, against 79 K for guessing their median. In 11 temperatures of decomposition, many only bounds and none on Cu or Ni, it was off by 264 K (51%; +264 K), or 135 K (26%; +84 K) with graphite, against 66 K. Those figures count as 650 °C the 2 that didn't grow below that, and the 7 that didn't decompose (1 with graphite)."], "members": [{"member": "Mo(110)", "note": "At 100 °C in rev-vdW-DF2 the cycles don't settle, but swing, and their mean is given. Such swings need the model's uniform layer, and may not be real. Near or below the simulated amounts of C* and O*, DFT's layers rebuild the face or react, so their saturation is unsure, and a real face may go on reacting.", "rev-vdW-DF2": 0.0, "r²SCAN+rVV10": 0.0, "optB88-vdW": 0.0, "RPBE": 0.0}, {"member": "Mo(111)", "note": "With shared crowding, 150 K. MoO2Br or MoO3 leaves as fast as its vapour pressure in the model allows at 625 to 650 °C in rev-vdW-DF2; 525 to 550 °C in r²SCAN+rVV10; 500 to 550 °C in optB88-vdW. That rate is an upper bound, and the pressure can be several powers of ten off, so any etching, onset or end of growth there is unsure. At 275 °C in rev-vdW-DF2 the cycles don't settle, but swing, and their mean is given. Such swings need the model's uniform layer, and may not be real. Up to 400 °C the film is etched as MoO2Br in only some functionals (400 °C in RPBE), so that may be their error. At 400 °C that gas's vapour pressure is about 1e-7 Pa in rev-vdW-DF2, 1e-9 Pa in r²SCAN+rVV10, 1e-8 Pa in optB88-vdW and 1e3 Pa in RPBE. In rev-vdW-DF2 at 300 to 650 °C the cycles leave over 1.5 units of adsorbed oxide on each nm². Its crowding is from DFT's layers, which from 5 or 6 units a nm² are two storeys of linked oxide, so a real face may go on oxidising. Those curves are unsure among O*, and any oxyhalides keep their footprints. ", "rev-vdW-DF2": 0.0, "r²SCAN+rVV10": 0.0, "optB88-vdW": 0.0, "RPBE": 0.0}, {"member": "Mo(321)", "note": "In the model all sites are alike, and each fragment and top has the best place that was found, so on this face every site can act as the step's edge, and the terraces have no paths of their own. Near or below the simulated amounts of O*, DFT's layers rebuild the face or react, so their saturation is unsure, and a real face may go on reacting.", "rev-vdW-DF2": 0.0, "r²SCAN+rVV10": 0.0, "optB88-vdW": 0.0, "RPBE": 0.0}], "agreement": {"margin": 25.0, "all methods but RPBE": {"on_each_member's_sign": {"agree": 0, "disagree": 0, "too_close_to_tell": 3}, "on_each_pair's_order": {"agree": 0, "disagree": 0, "too_close_to_tell": 3}}, "all methods": {"on_each_member's_sign": {"agree": 0, "disagree": 0, "too_close_to_tell": 3}, "on_each_pair's_order": {"agree": 0, "disagree": 0, "too_close_to_tell": 3}}, "r²SCAN+rVV10 against rev-vdW-DF2": {"on_each_member's_sign": {"agree": 0, "disagree": 0, "too_close_to_tell": 3}, "on_each_pair's_order": {"agree": 0, "disagree": 0, "too_close_to_tell": 3}, "mean_difference": 0.0, "mean_absolute_difference_as_percent_of_the_mean_size": null, "mean_absolute_difference_in_changes_between_members_as_percent_of_their_mean_size": null}, "optB88-vdW against rev-vdW-DF2": {"on_each_member's_sign": {"agree": 0, "disagree": 0, "too_close_to_tell": 3}, "on_each_pair's_order": {"agree": 0, "disagree": 0, "too_close_to_tell": 3}, "mean_difference": 0.0, "mean_absolute_difference_as_percent_of_the_mean_size": null, "mean_absolute_difference_in_changes_between_members_as_percent_of_their_mean_size": null}, "RPBE against rev-vdW-DF2": {"on_each_member's_sign": {"agree": 0, "disagree": 0, "too_close_to_tell": 3}, "on_each_pair's_order": {"agree": 0, "disagree": 0, "too_close_to_tell": 3}, "mean_difference": 0.0, "mean_absolute_difference_as_percent_of_the_mean_size": null, "mean_absolute_difference_in_changes_between_members_as_percent_of_their_mean_size": null}}}]}